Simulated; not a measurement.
{"material": "Fm-3m Mg₂Sn(111) on P4/nmm LaCuOS(101)", "family": "junctions of semiconductors and insulators", "design": {"substrate": "LaCuOS", "film": "Mg2Sn", "fit": 1}, "method": "One abrupt interface between two stoichiometric slabs in vacuum, at 0 K, with the film strained to the substrate. Indices are on the axes of each space group's standard setting. Each crystal was relaxed beforehand in r²SCAN+rVV10 in VASP. The learned potential PET-MAD ranked its faces and endings, and with D3 chose the arrangement, and but for magnetic metals and some other magnets set the film's thinning and inner displacements and each slab's far face, which DFT holds as they are. r²SCAN+rVV10 in our DFT code (PAW, 480 eV, dipole correction) relaxed up to 6 Å on each side of the interface, and the same atoms of each slab alone, for up to three pairs of endings. The values are those of the pair with the highest work of separation less the cost of its two cuts, which is the potential's less what the bare slabs gain in DFT. Band edges are those of the unstrained bulk crystals in HSE06, plus any spin–orbit shift from r²SCAN in VASP, lined up by the atoms' potentials in each slab's middle, and followed to the interface along any field there.", "check_against_measurements": {"summary": "The valence offsets were compared with published measurements on 103 pairs, whatever face was measured, and the conduction offsets on 40, many of them derived from measured gaps. They were 0.91 and 0.93 eV off (root mean square). Half of the valence offsets were within 0.38 eV, but 19 missed by over 1 eV, and the worst by 3.9 eV. Sorted afterwards, those with a face that is said to be made neutral by a partly filled plane, or with a warning of a field, did no better than predicting no change, and those with a gap of over 6 eV were about 1.2 eV off. The work and the dipole are unchecked. About a fifth of the library was added after this comparison: most of its magnets, ordered alloys and semimetals, every crystal of over 24 atoms, and those with Pr, Nd or a noble gas.", "properties": {"valence offset": {"bar": "missed, with a mean error in a change of 0.92 eV, against a bar of 0.35 and 1.76 for predicting no change", "least_change_taken_as_resolved": "0.95 eV"}, "conduction offset": {"bar": "missed, with a mean error in a change of 0.70 eV, against a bar of 0.35 and 1.42 for predicting no change", "least_change_taken_as_resolved": "0.95 eV"}}}, "known_limit": "Our DFT code often warns that a k-mesh, which is shifted off Γ, lacks the crystal's symmetry. For 107 bulk crystals with that warning, the HSE06 gaps were within 0.1 eV of VASP's. Its effect on the slabs is untested.", "warnings": ["Nothing tests how far the two crystals would react in time, or whether this interface could be grown. Other faces, endings or oxygen contents can give very different values."], "caution": "Some of these results are doubtful; see the notes after them.", "substrate": {"formula": "LaCuOS", "space_group": "P4/nmm", "lattice_lengths_A": [3.965, 3.965, 8.464], "face": "(101)", "cells_in_the_ending": 1, "outer_planes_before_relaxing": "S, CuO at 0.6 Å, La at 1.1 Å, La at 1.8 Å", "on_the_relaxed_bare_face": "each element's outermost atom lies at a depth of 0.0 Å for S, 0.3 Å for O, 0.8 Å for La and 0.8 Å for Cu", "hse06_gap_eV": 2.86, "r2scan_rvv10_gap_without_spin_orbit_coupling_eV": 1.91, "spin_orbit_coupling_included": true, "bare_ionisation_energy_eV": 5.22, "bare_electron_affinity_eV": 2.36}, "film": {"formula": "Mg2Sn", "space_group": "Fm-3m", "lattice_lengths_A": [6.737, 6.737, 6.737], "face": "(111)", "cells_in_the_ending": 1, "outer_planes_before_relaxing": "Mg, Sn at 1.0 Å, Mg at 1.9 Å", "on_the_relaxed_bare_face": "each element's outermost atom lies at a depth of 0.0 Å for Mg and 0.7 Å for Sn", "note": "The lattice lengths are the unstrained crystal's, and the bare levels the strained film's.", "hse06_gap_eV": 0.04, "r2scan_rvv10_gap_without_spin_orbit_coupling_eV": 0.2, "spin_orbit_coupling_included": true, "bare_ionisation_energy_eV": 2.93, "bare_electron_affinity_eV": 2.89}, "fit": "4 cells of Mg₂Sn(111) on 2 of LaCuOS(101), with [1-21] along [010], in 74.1 Å² and 168 atoms; the film is strained by −1.9% and −3.9% in the plane and +1.5% along its normal", "values": {"valence_offset_eV": 2.22, "conduction_offset_eV": -0.59, "work_of_separation_J_per_m2": 0.94, "shortest_distance_across_A": 2.03, "interface_dipole_eV": -0.06, "alignment": "straddling (type I), with the lower conduction edge in Mg₂Sn and the higher valence edge in Mg₂Sn"}, "standard_errors": {}, "definitions": {"valence_offset_eV": "The film's valence edge less the substrate's.", "conduction_offset_eV": "The film's conduction edge less the substrate's.", "work_of_separation_J_per_m2": "The energy to part the interface into two relaxed slabs, with the film still strained.", "shortest_distance_across_A": "The shortest distance between an atom of the substrate and one of the film.", "interface_dipole_eV": "How far joining raises the film's levels against the substrate's, from where a common vacuum level puts them."}, "search": ["the learned potential PET-MAD, with D3's dispersion, relaxed 32 placings of 2 pairs of endings, and has a work of separation of 1.01 J/m² for this one", "LaCuOS ends, before relaxing and in one cell of its face, in S, CuO at 0.6 Å, La at 1.1 Å, La at 1.8 Å", "Mg₂Sn ends, before relaxing and in one cell of its face, in Mg, Sn at 1.0 Å, Mg at 1.9 Å"], "other_endings": ["in the same DFT with LaCuOS ending in La, CuO at 0.5 Å, S at 1.1 Å, S at 1.8 Å, which ranks 0.07 J/m² behind: valence offset +1.94 eV, conduction offset −0.87 eV, dipole +1.48 eV and work of separation 0.91 J/m², with a bare ionisation energy of 3.39 eV for LaCuOS and Mg–O nearest across (its joined cell's furthest atom, of Cu, moved 1.20 Å; less sure, for a rearranged joined cell)"], "bonding": "shortest distance across 2.03 Å (Mg–O, the film's atom first); contacts within 1.17 times their covalent radii and 0.7 Å of both atoms' shortest: Mg–O 2.7 per nm² at 2.03 Å, Mg–S 2.7 per nm² at 2.49–2.62 Å, Sn–Cu 1.3 per nm² at 2.54 Å, Mg–Cu 2.7 per nm² at 2.73–2.80 Å, Sn–La 1.3 per nm² at 3.72 Å", "structure": {"cell_A": [[7.929, 0.0, 0.0], [0.0, 9.347, 0.0], [0.0, 0.0, 57.6]], "symbols": "S Cu O La La Cu O S S Cu O La La Cu O S S Cu O La La Cu O S S Cu O La La Cu O S S Cu O La La Cu O S S Cu O La La Cu O S S Cu O La La Cu O S S Cu O La La Cu O S S Cu O La La Cu O S S Cu O La La Cu O S S Cu O La La Cu O S S Cu O La La Cu O S Mg Sn Mg Mg Sn Mg Mg Sn Mg Mg Sn Mg Mg Sn Mg Mg Sn Mg Mg Sn Mg Mg Sn Mg Mg Sn Mg Mg Sn Mg Mg Sn Mg Mg Sn Mg Mg Sn Mg Mg Sn Mg Mg Sn Mg Mg Sn Mg Mg Sn Mg Mg Sn Mg Mg Sn Mg Mg Sn Mg Mg Sn Mg Mg Sn Mg Mg Sn Mg Mg Sn Mg", "substrate_atoms": 96, "positions_from_the_learned_potential_A": [[0.01, 1.3, 6.8], [1.99, 0.56, 7.57], [7.93, 4.82, 7.15], [1.98, 3.73, 7.62], [7.93, 6.77, 8.46], [0.0, 1.07, 9.16], [1.98, 5.68, 8.93], [1.99, 9.02, 9.7], [0.01, 3.1, 10.25], [1.98, 1.81, 10.79], [0.0, 6.44, 10.76], [1.98, 5.32, 11.33], [0.0, 8.44, 12.05], [0.0, 2.62, 12.58], [1.98, 7.29, 12.58], [1.98, 1.4, 13.16], [0.0, 4.68, 13.81], [1.98, 3.46, 14.38], [0.0, 8.13, 14.38], [1.98, 6.99, 14.92], [0.0, 0.78, 15.64], [0.0, 4.3, 16.17], [1.98, 8.98, 16.17], [1.98, 3.08, 16.75], [0.0, 6.36, 17.4], [1.98, 5.14, 17.97], [0.0, 0.47, 17.97], [1.98, 8.67, 18.51], [0.0, 2.46, 19.23], [0.0, 5.98, 19.76], [1.98, 1.31, 19.76], [1.98, 4.76, 20.34], [0.0, 8.04, 20.99], [1.98, 6.82, 21.56], [0.0, 2.15, 21.56], [1.98, 1.0, 22.1], [7.91, 4.13, 22.81], [0.02, 7.57, 23.27], [1.98, 3.03, 23.39], [2.01, 6.3, 23.93], [0.03, 0.43, 24.42], [1.91, 8.45, 24.79], [7.9, 3.79, 25.29], [1.96, 2.55, 25.6], [0.04, 5.75, 26.55], [0.16, 9.27, 27.84], [2.0, 4.39, 27.17], [1.99, 8.05, 27.09], [3.97, 1.3, 6.8], [5.95, 0.56, 7.57], [3.96, 4.82, 7.15], [5.94, 3.73, 7.62], [3.96, 6.77, 8.46], [3.97, 1.07, 9.16], [5.95, 5.68, 8.93], [5.95, 9.02, 9.7], [3.97, 3.1, 10.25], [5.95, 1.81, 10.79], [3.96, 6.44, 10.76], [5.94, 5.32, 11.33], [3.96, 8.44, 12.05], [3.96, 2.62, 12.58], [5.95, 7.29, 12.58], [5.95, 1.4, 13.16], [3.96, 4.68, 13.81], [5.95, 3.46, 14.38], [3.96, 8.13, 14.38], [5.95, 6.99, 14.92], [3.96, 0.78, 15.64], [3.96, 4.3, 16.17], [5.95, 8.98, 16.17], [5.95, 3.08, 16.75], [3.96, 6.36, 17.4], [5.95, 5.14, 17.97], [3.96, 0.47, 17.97], [5.95, 8.67, 18.51], [3.96, 2.46, 19.23], [3.96, 5.98, 19.76], [5.95, 1.31, 19.76], [5.95, 4.76, 20.34], [3.96, 8.04, 20.99], [5.95, 6.82, 21.56], [3.96, 2.15, 21.56], [5.95, 1.0, 22.1], [3.98, 4.13, 22.8], [4.0, 7.64, 23.33], [5.95, 2.98, 23.44], [5.93, 6.34, 23.95], [3.95, 0.43, 24.43], [6.13, 8.43, 24.88], [3.98, 3.75, 25.26], [5.95, 2.63, 25.72], [3.88, 5.71, 26.47], [4.01, 8.94, 26.53], [5.91, 4.82, 27.19], [6.08, 8.33, 27.16], [0.49, 5.25, 50.8], [1.8, 7.59, 50.05], [3.11, 5.25, 48.95], [1.81, 7.59, 47.08], [3.12, 5.25, 46.05], [0.46, 5.25, 45.04], [3.13, 5.25, 43.11], [0.47, 5.25, 42.1], [1.78, 7.59, 41.09], [0.48, 5.25, 39.16], [1.79, 7.59, 38.15], [3.11, 5.25, 37.15], [1.8, 7.59, 35.22], [3.12, 5.25, 34.21], [0.45, 5.28, 33.17], [3.14, 5.16, 31.29], [0.43, 5.42, 30.31], [1.86, 7.71, 29.52], [0.49, 0.58, 50.8], [1.8, 2.92, 50.05], [3.11, 0.58, 48.95], [1.81, 2.92, 47.08], [3.12, 0.58, 46.05], [0.46, 0.58, 45.04], [3.13, 0.58, 43.11], [0.47, 0.58, 42.1], [1.78, 2.92, 41.09], [0.48, 0.58, 39.16], [1.79, 2.92, 38.15], [3.11, 0.58, 37.15], [1.8, 2.92, 35.22], [3.12, 0.58, 34.21], [0.47, 0.62, 33.14], [3.2, 0.53, 31.26], [0.56, 0.85, 30.19], [1.9, 3.5, 28.95], [4.45, 7.59, 50.8], [5.76, 0.58, 50.05], [7.08, 7.59, 48.95], [5.77, 0.58, 47.08], [7.08, 7.59, 46.05], [4.43, 7.59, 45.04], [7.09, 7.59, 43.11], [4.44, 7.59, 42.1], [5.75, 0.58, 41.09], [4.45, 7.59, 39.16], [5.76, 0.58, 38.15], [7.07, 7.59, 37.15], [5.77, 0.58, 35.22], [7.08, 7.59, 34.21], [4.43, 7.56, 33.18], [7.11, 7.74, 31.28], [4.49, 7.41, 30.33], [5.74, 0.39, 29.24], [4.45, 2.92, 50.8], [5.76, 5.25, 50.05], [7.08, 2.92, 48.95], [5.77, 5.25, 47.08], [7.08, 2.92, 46.05], [4.43, 2.92, 45.04], [7.09, 2.92, 43.11], [4.44, 2.92, 42.1], [5.75, 5.25, 41.09], [4.45, 2.92, 39.16], [5.76, 5.25, 38.15], [7.07, 2.92, 37.15], [5.77, 5.25, 35.22], [7.08, 2.92, 34.21], [4.43, 2.89, 33.12], [7.08, 3.03, 31.24], [4.42, 2.79, 30.11], [5.82, 5.04, 29.18]], "relaxed_positions_A": [[0.01, 1.3, 6.8], [1.99, 0.56, 7.57], [7.93, 4.82, 7.15], [1.98, 3.73, 7.62], [7.93, 6.77, 8.46], [0.0, 1.07, 9.16], [1.98, 5.68, 8.93], [1.99, 9.02, 9.7], [0.01, 3.1, 10.25], [1.98, 1.81, 10.79], [0.0, 6.44, 10.76], [1.98, 5.32, 11.33], [0.0, 8.44, 12.05], [0.0, 2.62, 12.58], [1.98, 7.29, 12.58], [1.98, 1.4, 13.16], [0.0, 4.68, 13.81], [1.98, 3.46, 14.38], [0.0, 8.13, 14.38], [1.98, 6.99, 14.92], [0.0, 0.78, 15.64], [0.0, 4.3, 16.17], [1.98, 8.98, 16.17], [1.98, 3.08, 16.75], [0.0, 6.36, 17.4], [1.98, 5.14, 17.97], [0.0, 0.47, 17.97], [1.98, 8.67, 18.51], [0.0, 2.46, 19.23], [0.0, 5.98, 19.76], [1.98, 1.31, 19.76], [1.98, 4.76, 20.34], [0.0, 8.04, 20.99], [1.98, 6.82, 21.56], [0.0, 2.15, 21.56], [1.98, 1.0, 22.1], [7.92, 4.11, 22.87], [0.01, 7.58, 23.3], [1.98, 3.0, 23.43], [2.0, 6.31, 23.91], [0.02, 0.42, 24.4], [1.89, 8.44, 24.82], [7.91, 3.77, 25.33], [1.97, 2.54, 25.69], [0.04, 5.75, 26.61], [0.07, 9.1, 27.88], [1.98, 4.38, 27.21], [1.98, 8.04, 27.09], [3.97, 1.3, 6.8], [5.95, 0.56, 7.57], [3.96, 4.82, 7.15], [5.94, 3.73, 7.62], [3.96, 6.77, 8.46], [3.97, 1.07, 9.16], [5.95, 5.68, 8.93], [5.95, 9.02, 9.7], [3.97, 3.1, 10.25], [5.95, 1.81, 10.79], [3.96, 6.44, 10.76], [5.94, 5.32, 11.33], [3.96, 8.44, 12.05], [3.96, 2.62, 12.58], [5.95, 7.29, 12.58], [5.95, 1.4, 13.16], [3.96, 4.68, 13.81], [5.95, 3.46, 14.38], [3.96, 8.13, 14.38], [5.95, 6.99, 14.92], [3.96, 0.78, 15.64], [3.96, 4.3, 16.17], [5.95, 8.98, 16.17], [5.95, 3.08, 16.75], [3.96, 6.36, 17.4], [5.95, 5.14, 17.97], [3.96, 0.47, 17.97], [5.95, 8.67, 18.51], [3.96, 2.46, 19.23], [3.96, 5.98, 19.76], [5.95, 1.31, 19.76], [5.95, 4.76, 20.34], [3.96, 8.04, 20.99], [5.95, 6.82, 21.56], [3.96, 2.15, 21.56], [5.95, 1.0, 22.1], [3.98, 4.12, 22.87], [3.99, 7.64, 23.38], [5.95, 2.98, 23.47], [5.93, 6.33, 23.92], [3.96, 0.44, 24.44], [6.1, 8.43, 24.88], [3.98, 3.75, 25.32], [5.95, 2.64, 25.78], [3.9, 5.69, 26.61], [3.99, 8.91, 26.54], [5.94, 4.78, 27.23], [6.05, 8.21, 27.14], [0.47, 5.26, 50.77], [1.78, 7.6, 50.02], [3.09, 5.26, 48.92], [1.79, 7.6, 47.05], [3.1, 5.26, 46.02], [0.44, 5.26, 45.01], [3.1, 5.26, 43.08], [0.45, 5.26, 42.07], [1.76, 7.6, 41.06], [0.46, 5.26, 39.13], [1.77, 7.6, 38.12], [3.08, 5.26, 37.12], [1.78, 7.6, 35.19], [3.1, 5.26, 34.18], [0.43, 5.29, 33.18], [3.14, 5.17, 31.28], [0.44, 5.45, 30.3], [1.86, 7.75, 29.56], [0.47, 0.59, 50.77], [1.78, 2.93, 50.02], [3.09, 0.59, 48.92], [1.79, 2.93, 47.05], [3.1, 0.59, 46.02], [0.44, 0.59, 45.01], [3.1, 0.59, 43.08], [0.45, 0.59, 42.07], [1.76, 2.93, 41.06], [0.46, 0.59, 39.13], [1.77, 2.93, 38.12], [3.08, 0.59, 37.12], [1.78, 2.93, 35.19], [3.1, 0.59, 34.18], [0.45, 0.63, 33.14], [3.19, 0.56, 31.23], [0.56, 0.93, 30.08], [1.87, 3.49, 29.02], [4.43, 7.6, 50.77], [5.74, 0.59, 50.02], [7.06, 7.6, 48.92], [5.75, 0.59, 47.05], [7.06, 7.6, 46.02], [4.41, 7.6, 45.01], [7.07, 7.6, 43.08], [4.42, 7.6, 42.07], [5.73, 0.59, 41.06], [4.43, 7.6, 39.13], [5.74, 0.59, 38.12], [7.05, 7.6, 37.12], [5.75, 0.59, 35.19], [7.06, 7.6, 34.18], [4.4, 7.56, 33.17], [7.08, 7.75, 31.27], [4.48, 7.42, 30.3], [5.72, 0.38, 29.25], [4.43, 2.93, 50.77], [5.74, 5.26, 50.02], [7.06, 2.92, 48.92], [5.75, 5.26, 47.05], [7.06, 2.93, 46.02], [4.41, 2.93, 45.01], [7.07, 2.93, 43.08], [4.42, 2.93, 42.07], [5.73, 5.26, 41.06], [4.43, 2.93, 39.13], [5.74, 5.26, 38.12], [7.05, 2.93, 37.12], [5.75, 5.26, 35.19], [7.06, 2.93, 34.18], [4.4, 2.9, 33.13], [7.05, 3.04, 31.23], [4.43, 2.8, 30.02], [5.84, 5.07, 29.24]], "largest_force_eV_per_A": 0.035}, "notes_on_the_results": {"warnings": ["r²SCAN all but closes Mg₂Sn's gap, so its edges are less sure."]}, "run_times": ["structure search with the learned potential PET-MAD and D3 (168 atoms): 261 s on 16 vCPUs (AMD EPYC).", "r²SCAN+rVV10 potentials and edges of a bulk crystal in our DFT code, 2 runs (3 to 8 atoms): 4 s each on 16 vCPUs (AMD EPYC).", "HSE06 band edges of a bulk crystal in our DFT code, 2 runs (3 to 8 atoms): 6 to 9 s each on 16 vCPUs (AMD EPYC).", "r²SCAN+rVV10 relaxation of a slab in our DFT code, 5 runs (72 to 168 atoms): 49 to 882 s each on 16 vCPUs (Intel Xeon).", "r²SCAN+rVV10 single point of a slab in our DFT code, 5 runs (72 to 168 atoms): 51 to 288 s each on 16 vCPUs (AMD EPYC, Intel Xeon)."]}